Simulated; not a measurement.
{"formula": "NiSc6Br10", "space_group": "P-1", "property": "effective masses", "method": {"name": "r²SCAN+rVV10 without spin–orbit coupling or phonons, as the bare bands' conductivity masses, averaged over each edge's carriers at 300 K", "program": "The DFT code and BoltzTraP2 26.3.1", "known_error": "We have no test on the edges of a gap that may lie between d levels, whose masses depend strongly on the functional."}, "notes": ["A carrier's mass is the harmonic mean over directions.", "The distance to the next band is the least at one k-point, among the states within 0.1 eV of the edge.", "Coordinates of k are in the reciprocal axes of the conventional cell."], "caution": "Some of these results are doubtful; see the notes after them.", "structure": {"cell": {"a": 6.764, "b": 8.516, "c": 8.542, "alpha": 107.55, "beta": 97.04, "gamma": 104.94}, "sites": [["Ni", "1a", 0, 0, 0], ["Sc", "2i", 0.0289, 0.7069, 0.9111], ["Sc", "2i", 0.1171, 0.0407, 0.7535], ["Sc", "2i", 0.3568, 0.1305, 0.1713], ["Br", "2i", 0.0878, 0.3704, 0.8199], ["Br", "2i", 0.2111, 0.7367, 0.6478], ["Br", "2i", 0.2624, 0.0886, 0.4622], ["Br", "2i", 0.3554, 0.4542, 0.274], ["Br", "2i", 0.4536, 0.8168, 0.0921]], "relaxed_in": "r²SCAN+rVV10", "starting_structure": "a guess, made by putting other elements into another crystal's structure, and relaxing or resizing it with learned potentials"}, "values": {"electron_mass_mₑ": 1.1, "electron_masses_by_direction_mₑ": {"at 18° from [10−1]": 0.89, "at 7° from [1−10]": 1.1, "at 14° from [111]": 1.6}, "electron_density_of_states_mass_mₑ": 2.5, "effective_density_of_conduction_states_at_300_K_per_cm3": 1e+20, "conduction_bottom_at": "zone-boundary point k = (0, 0, 0.5)", "distance_to_the_next_conduction_band_eV": 0.0, "hole_mass_mₑ": 2.4, "hole_masses_by_direction_mₑ": {"at 12° from b": 1.2, "at 21° from the normal to the bc plane": 3.2, "at 5° from the normal to the ab plane": 12}, "hole_density_of_states_mass_mₑ": 3.4, "effective_density_of_valence_states_at_300_K_per_cm3": 1.6e+20, "valence_top_at": "zone-boundary point k = (0.5, 0, 0)", "distance_to_the_next_valence_band_eV": 0.07}, "ground_state": {"method": "r²SCAN+rVV10", "program": "dft", "energy_above_hull_meV_per_atom": 0, "magnetic_order": "none"}, "notes_on_the_results": {"notes": ["HSE06 puts the conduction bottom at zone-boundary point k = (0.5, −0.5, 0), so the electrons' masses may differ from these.", "The remaining notes are on the crystal's structure and ground state.", "At its size, the gap in r²SCAN+rVV10 is typically 20 to 40% too narrow, by our tests, and can be under half the real one."]}, "run_times": {"this_property": ["r²SCAN+rVV10 single point with band energies, 6 runs (17 atoms, 60 k-points): from 16 s (bands at 265 k-points) to 75 s (bands at 320 k-points) on 16 vCPUs, summing to 3.0 min.", "BoltzTraP2, band interpolation and Boltzmann transport (17 atoms, 7 bands, 619 irreducible k-points): 26 s on 4 vCPUs (Intel Xeon).", "Together these used 49 vCPU-minutes."]}}